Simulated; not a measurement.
{"film": "amorphous In–Ga oxide (In:Ga = 2:1)", "defect": "an added N₂ molecule", "series": "N₂ molecules in amorphous In–Ga oxide (In:Ga = 2:1), from site to site", "method": "Plane-wave PAW DFT in our DFT code, at the one k-point (¼, ¼, ¼) and at the film's own fixed lattice. r²SCAN found the structures, with the middle of a smooth cutoff at 330 eV in the searches and then at 540 eV. HSE06, DD-PBE0 and HISS are single points at those structures, at 510 eV. DD-PBE0 has 1/ε∞ = 0.259 of exact exchange, by the film's calculated ε∞, and HISS is a double range-separated hybrid. An even number of electrons was relaxed without spin, and then tested for a lower magnetic state in r²SCAN, but not in the hybrids. \"HSE06, relaxed\" is no single point, but has each structure converged again in HSE06. At each charge DFT relaxed starting structures about the site. Where a first round of those gave a form of the wanted sort, with an even number of electrons, a learned potential proposed more. The lowest form of that sort was taken, which needn't be the lowest in the cell. Where hops were searched, it then settled, step by step, into any lower minimum that it reaches with its charge kept, either over less than 0.2 eV or, if that minimum is no hop away, by a way no higher than its lowest hop. The film wasn't annealed about it. Only whole, neutral N₂ was searched. The first starts lay within about 3.5 Å of the chosen O, and were followed wherever they relaxed to. No dispersion correction was added, which would lower a molecule's energy in the film. Its turning and rattling are treated as harmonic vibrations, which is crude in a wide void. A formation energy counts from the free molecule at rest. The edges are from a 2×2×2 mesh through Γ. Electrons that spread over more than a quarter of the atoms are the band's, and give no value. Atoms' charges and spins, lengths and harmonic wavenumbers are r²SCAN's, the last with all but the defect's own atoms held. A free energy adds the ideal gases, those atoms' modes and an O₂'s spin states, less the chosen O's three modes for each O of the film that those atoms include or replace, and no other change in the film's vibrations or edges. To see whether the glass itself had relaxed, each of r²SCAN's forms was undone and relaxed, which can miss a gain. A form one hop away wasn't, and may include one. It's the end of a hop that was recorded, and others may end lower. In, Ga and Zn count as bonded to O, F or N within 2.65, 2.35 and 2.5 Å, and to Cl within 0.35 more. Two anions are bonded within 2.1 Å, or 2.3 with Cl. A metal's count of O leaves out an added O₂. Its bond to O is broken or made if it passes that length by 0.15 Å on both sides. Coordinates are in Å from the middle of the defect's anions, or from the O that has most of a lone hole, as are a form's distances to the chosen site and to other forms. The film's change leaves out any atom that is added or taken out, with its bonds.", "film's_making": "The film is modelled by 8 cubic, periodic and stoichiometric cells of 180 atoms, with no surface and no hydrogen of their own. A learned potential cooled each from a melt, at 10 K/ps from 1,900 to 700 K, at no pressure. r²SCAN relaxed the cells to zero pressure, though a cube keeps a shear stress of about 1 GPa, and aged them: it put a vacancy (neutral, and +2) or a proton at each O, or a hydride beside each metal atom, relaxed, undid that and relaxed again, and kept any form that was over 0.04 eV lower with no O–O or metal–metal bond. A wider search can still find lower ones. A sputtered or ALD film isn't made so, and its structure may differ.", "known_errors": "At 30 sites of ten such defects in three compositions, r²SCAN's search was repeated with up to twice the starts and other random shakes. Of their 55 forms, 51 kept their energy within 0.05 eV. The other four differed by 0.3 to 0.5 eV (20 to 35% of r²SCAN's mean gap), two each way, so a search can miss a lower form. In cells four times as large, relaxed again in r²SCAN at the lower cutoff and with no new search, 55 formation energies moved by 0.13 eV, and 39 levels by 0.12 (root mean squares; both about 9% of that gap). Those of charged added O, of two holes and of two trapped electrons moved by up to 0.5. At the same structures, 16 r²SCAN levels differed in VASP by 0.04 eV, and 47 formation energies by 0.08 (root mean squares; 3 and 6% of that gap).", "lab_check": "No energy or level of this defect in an amorphous film was compared with a measurement, so those and their trends with composition are unchecked.", "cell": {"atoms": "In48 Ga24 O108", "side_Å": 13.19, "film's_density_g/cm³": 6.44}, "site": "cell 4, site 137, an O that was chosen beside its cell's widest void", "cell's_gap_eV": {"r²SCAN": 1.5, "HSE06": 2.51, "DD-PBE0": 3.29, "HISS": 3.47, "HSE06, relaxed": 2.59}, "charges": [{"charge": "0", "starting_structures": "27", "it_is": "an N₂ molecule", "bonds": ["N–N at 1.098 Å"], "its_anions": [{"atom": "N", "its_metals_(and_how_many_O_each_has)": "none", "Bader_charge_e": -0.06}, {"atom": "N", "its_metals_(and_how_many_O_each_has)": "In at 2.35 Å (4 O)", "Bader_charge_e": -0.05}], "from_the_chosen_site_Å": 2.02, "film's_change": {"furthest_move": "In by 0.90 Å", "move_over_0.5_Å": "2 In, 1 Ga and 1 O", "bonds_broken": "3 In–O and 1 Ga–O", "bonds_made": "2 In–O and 1 Ga–O"}, "atoms_within_3.5_Å_xyz": "N -0.10 0.34 0.42; N 0.10 -0.34 -0.42; In -1.27 -2.24 -0.63; O 2.33 -0.08 -1.32; O -1.24 -1.90 1.44; O 1.91 0.44 1.98; Ga -2.56 1.24 -0.41; O -1.29 2.36 -1.13; O -2.68 -0.60 -0.98; O 1.13 2.74 0.58; Ga 0.58 2.75 -1.27; In 2.84 1.20 0.31; In 0.48 1.87 2.55; O 0.64 1.66 -2.80; O -2.89 1.03 1.35; O 2.28 -2.60 0.28", "its_own_atoms'_wavenumbers_cm⁻¹": [2337, 371, 298, 207, 165, 133], "formation_energy_eV": {"r²SCAN": 1.17, "HSE06": 1.49, "DD-PBE0": 1.45, "HISS": 1.22, "HSE06, relaxed": 1.5}, "to_add_for_a_free_energy_eV": {"against": "1 bar of N₂"}}], "note_on_the_runs": "A run of rough relaxations has up to four, with the time of all and the steps of the longest.", "run_times": ["rough r²SCAN relaxations of a search, in our DFT code, 8 runs (180 to 182 atoms): 196 to 1,129 s each on 4 vCPUs (AMD EPYC, Intel Xeon).", "relaxations with a learned potential, and not DFT (182 atoms): 8 s on one shared H100.", "r²SCAN relaxation and single point, in our DFT code, 2 runs (180 to 182 atoms): 320 to 358 s each on 8 vCPUs (AMD EPYC, Intel Xeon).", "single points in HSE06, DD-PBE0, HISS, with the search for lower states, in our DFT code (182 atoms): 921 s on 16 vCPUs (AMD EPYC).", "HSE06 relaxation and single point, in our DFT code (182 atoms): 558 s on 16 vCPUs (AMD EPYC).", "r²SCAN force constants by finite differences, in our DFT code, 2 runs (180 to 182 atoms): 262 to 448 s each on 8 vCPUs (AMD EPYC).", "the molecule N₂ in each method, with its modes, in our DFT code (2 atoms): 376 s on 8 vCPUs (Intel Xeon).", "rough r²SCAN relaxations of a search, in our DFT code (180 atoms): 8 s on one H200.", "r²SCAN relaxation and single point, in our DFT code (180 atoms): 13 s on one H200.", "single points in HSE06, DD-PBE0, HISS, with the search for lower states, in our DFT code (180 atoms): 53 s on one H200.", "HSE06 relaxation and single point, in our DFT code (180 atoms): 27 s on one H200.", "single points in r²SCAN, HSE06, DD-PBE0, HISS, with the search for lower states, in our DFT code (180 atoms): 131 s on one H200.", "single points in HSE06, with the search for lower states, in our DFT code (180 atoms): 43 s on one H200."]}